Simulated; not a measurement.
{"formula": "Ca2AuIn7", "space_group": "P-4m2", "property": "plasma frequency and Fermi velocity", "method": {"name": "r²SCAN", "program": "The DFT code and BoltzTraP2 26.3.1", "known_error": "In our tests on 28 metals, its plasma frequencies missed the measured ones by 13% in the median and were mostly too high, most of all in the magnets Fe and FeSn, at 1.7 and 2.6 times the measured."}, "notes": ["BoltzTraP2 interpolated the bands from 1276 irreducible k-points. The sums over the Fermi surface are at 300 K, without spin–orbit coupling. The plasma frequency is Drude's, unscreened. All electrons are taken to have one mean free path λ, which isn't calculated. Correlations that make electrons heavier are left out."], "structure": {"cell": {"a": 4.633, "c": 12.443}, "sites": [["Ca", "2g", 0, 0.5, 0.2192], ["Au", "1a", 0, 0, 0], ["In", "1b", 0.5, 0.5, 0], ["In", "1c", 0.5, 0.5, 0.5], ["In", "1d", 0, 0, 0.5], ["In", "2g", 0, 0.5, 0.6456], ["In", "2g", 0, 0.5, 0.8671]], "relaxed_in": "r²SCAN", "starting_structure": "a guess, made by putting other elements into a known structure and scaling its cell"}, "values": {"plasma_frequency_eV": 4.34, "rms_fermi_velocity_1e5_m_per_s": 9.4, "resistivity_times_mean_free_path_1e-16_ohm_m2": 25.5, "lowest_plasma_frequency_eV": 2.26, "highest_plasma_frequency_eV": 5.07, "resistivity_times_mean_free_path_along_best_axis_1e-16_ohm_m2": 18.9, "resistivity_times_mean_free_path_along_worst_axis_1e-16_ohm_m2": 83.7}, "ground_state": {"method": "r²SCAN", "program": "dft", "energy_above_hull_meV_per_atom": 93, "magnetic_order": "none"}, "notes_on_the_results": {"notes": ["The plasma frequency is 5.07 eV in the ab plane and 2.26 along c, with a root mean square of 4.34. On their own k-mesh, these sums have 0.22 states per eV and atom at the Fermi level.", "The resistivity times λ is 18.9 × 10⁻¹⁶ Ω m² in the ab plane and 83.7 along c, with a harmonic mean of 25.5.", "The remaining notes are on the crystal's structure and ground state.", "Another structure of this formula, one built by analogy with a form of Ca₂AuGa₇, in space group P4mm, lies 45 meV per atom below the crystal."]}, "run_times": {"this_property": ["r²SCAN single point with band energies (10 atoms, 196 k-points, bands at 40 k-points): 31 s on 4 vCPUs (AMD EPYC).", "r²SCAN single point with band energies, 8 runs (10 atoms, 196 k-points): from 17 s (bands at 90 k-points) to 84 s (bands at 1,276 k-points) on 16 vCPUs (AMD EPYC), summing to 4.5 min.", "BoltzTraP2, band interpolation and Boltzmann transport, 5 runs (10 atoms): from 7 s (5 bands, 40 irreducible k-points) to 16 s (7 bands, 1,276 irreducible k-points) on 4 vCPUs (AMD EPYC), summing to 49 s.", "Together these used 77 vCPU-minutes."]}}